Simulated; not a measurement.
{"series": "Competing phases: perovskite AgMO₃, stress-free", "what_changes": "M", "about": "These values are gathered from the members' own records, and the series may have further members that aren't given here. A pair of members is compared in the methods that have both. The methods disagree on it if two put it in opposite orders, each by more than any stated margin, and it's otherwise too close to tell if one is within that margin. Signs are counted likewise. A percentage is null where the mean size is within the margin. Agreement between methods doesn't show that they're right.", "quantities": [{"quantity": "the ilmenite-type phase's energy over the perovskite one's, in meV per formula unit", "methods_and_checks": ["DFT in VASP at 0 K, in small ordered cells, from structures that the learned potential PET-MAD proposed. Each functional has its own relaxations, but for HSE06, which is on the r²SCAN+rVV10 structures. For such cells it has no check against measurements."], "members": [{"member": "Nb", "r²SCAN+rVV10": 49.6, "PBEsol": -52.3, "LDA": 15.2, "HSE06": -116.6}, {"member": "Ta", "note": "The ilmenite-type cell ends in another form in r²SCAN+rVV10 than in PBEsol and the LDA, so their values are for different structures, in which some distances differ by about 1.3 Å or more, even at one volume. The ilmenite-type cell is at the edge of what counts as that phase, since in PBEsol its bonds or its shape have changed by more than the search itself allowed.", "r²SCAN+rVV10": 214.3, "PBEsol": 54.2, "LDA": 147.5, "HSE06": 4.4}], "agreement": {"margin": 1.5, "all methods": {"on_each_member's_sign": {"agree": 1, "disagree": 1}, "on_each_pair's_order": {"agree": 1, "disagree": 0}}, "PBEsol against r²SCAN+rVV10": {"on_each_member's_sign": {"agree": 1, "disagree": 1}, "on_each_pair's_order": {"agree": 1, "disagree": 0}, "mean_difference": -131.0, "mean_absolute_difference_as_percent_of_the_mean_size": 99.3, "mean_absolute_difference_in_changes_between_members_as_percent_of_their_mean_size": 35.3}, "LDA against r²SCAN+rVV10": {"on_each_member's_sign": {"agree": 2, "disagree": 0}, "on_each_pair's_order": {"agree": 1, "disagree": 0}, "mean_difference": -50.6, "mean_absolute_difference_as_percent_of_the_mean_size": 38.3, "mean_absolute_difference_in_changes_between_members_as_percent_of_their_mean_size": 19.7}, "HSE06 against r²SCAN+rVV10": {"on_each_member's_sign": {"agree": 1, "disagree": 1}, "on_each_pair's_order": {"agree": 1, "disagree": 0}, "mean_difference": -188.0, "mean_absolute_difference_as_percent_of_the_mean_size": 142.5, "mean_absolute_difference_in_changes_between_members_as_percent_of_their_mean_size": 26.5}}}, {"quantity": "the 4H hexagonal phase's energy over the perovskite one's, in meV per formula unit", "methods_and_checks": ["DFT in VASP at 0 K, in small ordered cells, from structures that the learned potential PET-MAD proposed. Each functional has its own relaxations, but for HSE06, which is on the r²SCAN+rVV10 structures. For such cells it has no check against measurements."], "members": [{"member": "Nb", "r²SCAN+rVV10": 509.7, "PBEsol": 273.6, "LDA": 352.4, "HSE06": 275.6}, {"member": "Ta", "r²SCAN+rVV10": 589.6, "PBEsol": 341.4, "LDA": 425.8, "HSE06": 328.7}], "agreement": {"margin": 1.5, "all methods": {"on_each_member's_sign": {"agree": 2, "disagree": 0}, "on_each_pair's_order": {"agree": 1, "disagree": 0}}, "PBEsol against r²SCAN+rVV10": {"on_each_member's_sign": {"agree": 2, "disagree": 0}, "on_each_pair's_order": {"agree": 1, "disagree": 0}, "mean_difference": -242.0, "mean_absolute_difference_as_percent_of_the_mean_size": 44.1, "mean_absolute_difference_in_changes_between_members_as_percent_of_their_mean_size": 15.1}, "LDA against r²SCAN+rVV10": {"on_each_member's_sign": {"agree": 2, "disagree": 0}, "on_each_pair's_order": {"agree": 1, "disagree": 0}, "mean_difference": -161.0, "mean_absolute_difference_as_percent_of_the_mean_size": 29.2, "mean_absolute_difference_in_changes_between_members_as_percent_of_their_mean_size": 8.1}, "HSE06 against r²SCAN+rVV10": {"on_each_member's_sign": {"agree": 2, "disagree": 0}, "on_each_pair's_order": {"agree": 1, "disagree": 0}, "mean_difference": -248.0, "mean_absolute_difference_as_percent_of_the_mean_size": 45.0, "mean_absolute_difference_in_changes_between_members_as_percent_of_their_mean_size": 33.5}}}, {"quantity": "the defect-pyrochlore phase's energy over the perovskite one's, in meV per formula unit", "methods_and_checks": ["DFT in VASP at 0 K, in small ordered cells, from structures that the learned potential PET-MAD proposed. Each functional has its own relaxations, but for HSE06, which is on the r²SCAN+rVV10 structures. For such cells it has no check against measurements."], "members": [{"member": "Nb", "note": "The defect-pyrochlore cell ends in another form in r²SCAN+rVV10 than in PBEsol and the LDA, so their values are for different structures, in which some distances differ by about 1.2 Å or more, even at one volume. The defect-pyrochlore cell is partly rebuilt, since in PBEsol and the LDA its framework has 2 bonds that the ideal phase lacks. The functionals end in different forms of the defect-pyrochlore cell, whose framework's bonds number 22 in r²SCAN+rVV10, 25 in PBEsol and 25 in the LDA.", "r²SCAN+rVV10": 369.0, "PBEsol": 182.7, "LDA": 250.8, "HSE06": 127.8}, {"member": "Ta", "r²SCAN+rVV10": 368.9, "PBEsol": 281.8, "LDA": 431.7, "HSE06": 137.4}], "agreement": {"margin": 1.5, "all methods": {"on_each_member's_sign": {"agree": 2, "disagree": 0}, "on_each_pair's_order": {"agree": 0, "disagree": 0, "too_close_to_tell": 1}}, "PBEsol against r²SCAN+rVV10": {"on_each_member's_sign": {"agree": 2, "disagree": 0}, "on_each_pair's_order": {"agree": 0, "disagree": 0, "too_close_to_tell": 1}, "mean_difference": -137.0, "mean_absolute_difference_as_percent_of_the_mean_size": 37.1, "mean_absolute_difference_in_changes_between_members_as_percent_of_their_mean_size": null}, "LDA against r²SCAN+rVV10": {"on_each_member's_sign": {"agree": 2, "disagree": 0}, "on_each_pair's_order": {"agree": 0, "disagree": 0, "too_close_to_tell": 1}, "mean_difference": -27.7, "mean_absolute_difference_as_percent_of_the_mean_size": 24.5, "mean_absolute_difference_in_changes_between_members_as_percent_of_their_mean_size": null}, "HSE06 against r²SCAN+rVV10": {"on_each_member's_sign": {"agree": 2, "disagree": 0}, "on_each_pair's_order": {"agree": 0, "disagree": 0, "too_close_to_tell": 1}, "mean_difference": -236.0, "mean_absolute_difference_as_percent_of_the_mean_size": 64.1, "mean_absolute_difference_in_changes_between_members_as_percent_of_their_mean_size": null}}}]}